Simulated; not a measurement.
{"series": "Adsorption of XeF2 on bixbyite Y₂O₃(111)", "what_changes": "how the surface is ended", "about": "These values are gathered from the members' own records, and the series may have further members that aren't given here. A pair of members is compared in the methods that have both. The methods disagree on it if two put it in opposite orders, each by more than any stated margin, and it's otherwise too close to tell if one is within that margin. Signs are counted likewise. A percentage is null where the mean size is within the margin. Agreement between methods doesn't show that they're right.", "quantities": [{"quantity": "adsorption energy, in eV", "methods_and_checks": ["Plane-wave PAW DFT, with one adsorbate in a periodic slab's cell. A learned potential proposed the poses, r²SCAN+rVV10 relaxed the best, and the other functionals took its lowest structure, which they relaxed again on metals and left as it was elsewhere, so another form may be lower in them. Each value is for the lowest structure found in which the adsorbate stays whole, counted from the clean slab and the free adsorbate, and is negative for binding. A member that reacted in every start, or in effect in its lowest structure, is missing. Reactions weren't searched for and no barrier was calculated, so a member with no remark on a lower product may be only metastable too. Members can also differ in their cell, as each one's coverage shows, and unlike surfaces in their slab's thickness and in how fully they're ended."], "members": [{"member": "bare bixbyite Y₂O₃(111)", "note": "0.5 per nm²; F bonded to the surface's Y at 2.53 Å; the search also met a lower product of a reaction, at -4.45 eV in r²SCAN+rVV10; its class is unchecked against measurements", "r²SCAN+rVV10": -0.52, "rev-vdW-DF2": -0.4, "RPBE-D3": -0.31, "HSE06-D3": -0.48, "ωB97M-V": -0.48}, {"member": "fluorinated bixbyite Y₂O₃(111), with 3.1 bridging F per nm²", "note": "0.5 per nm²; F bonded to the surface's Y at 2.42 Å; the search also met a lower product of a reaction, at -3.62 eV in r²SCAN+rVV10; its class is unchecked against measurements", "r²SCAN+rVV10": -0.78, "rev-vdW-DF2": -0.62, "RPBE-D3": -0.47, "HSE06-D3": -0.72, "ωB97M-V": -0.78}, {"member": "hydroxylated bixbyite Y₂O₃(111), with 3.1 bridging OH per nm²", "note": "0.5 per nm²; F bonded to the surface's Y at 2.45 Å; the search also met a lower product of a reaction, at -3.92 eV in r²SCAN+rVV10; its class is unchecked against measurements", "r²SCAN+rVV10": -0.7, "rev-vdW-DF2": -0.56, "RPBE-D3": -0.45, "HSE06-D3": -0.63, "ωB97M-V": -0.62}], "agreement": {"margin": 0.05, "all methods": {"on_each_member's_sign": {"agree": 3, "disagree": 0}, "on_each_pair's_order": {"agree": 2, "disagree": 0, "too_close_to_tell": 1}}, "rev-vdW-DF2 against r²SCAN+rVV10": {"on_each_member's_sign": {"agree": 3, "disagree": 0}, "on_each_pair's_order": {"agree": 3, "disagree": 0}, "mean_difference": 0.14, "mean_absolute_difference_as_percent_of_the_mean_size": 21.0, "mean_absolute_difference_in_changes_between_members_as_percent_of_their_mean_size": 15.4}, "RPBE-D3 against r²SCAN+rVV10": {"on_each_member's_sign": {"agree": 3, "disagree": 0}, "on_each_pair's_order": {"agree": 2, "disagree": 0, "too_close_to_tell": 1}, "mean_difference": 0.257, "mean_absolute_difference_as_percent_of_the_mean_size": 38.5, "mean_absolute_difference_in_changes_between_members_as_percent_of_their_mean_size": 38.5}, "HSE06-D3 against r²SCAN+rVV10": {"on_each_member's_sign": {"agree": 3, "disagree": 0}, "on_each_pair's_order": {"agree": 3, "disagree": 0}, "mean_difference": 0.0567, "mean_absolute_difference_as_percent_of_the_mean_size": 8.5, "mean_absolute_difference_in_changes_between_members_as_percent_of_their_mean_size": 11.5}, "ωB97M-V against r²SCAN+rVV10": {"on_each_member's_sign": {"agree": 3, "disagree": 0}, "on_each_pair's_order": {"agree": 3, "disagree": 0}, "mean_difference": 0.04, "mean_absolute_difference_as_percent_of_the_mean_size": 6.0, "mean_absolute_difference_in_changes_between_members_as_percent_of_their_mean_size": 30.8}}}]}